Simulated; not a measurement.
{"formula": "NaTl3Os2O9", "space_group": "Cmcm", "property": "magnetic ground state among collinear orders", "method": {"name": "r²SCAN", "program": "dft", "known_error": "On insulators without a U in our tests, it told rightly whether a magnet has a net moment or is an antiferromagnet in 124 of 135, missed measured ordered moments by 0.4 μB on average, and gave an order to 9 of 22 that really have none. Its competing phases and elements may have used any of our builds. Put on one zero, their energies agreed within 0.13 meV per atom in nine of ten, but about one magnetic run in fifty ended in another state."}, "notes": ["The moments are spins alone, and a site's is that within a sphere whose radius is about 0.4 of its atom's shortest bond. That holds only a third to three quarters of a 4d or 5d ion's spin.", "A label such as O1 counts that element's sites, in the structure's order.", "The values with spin–orbit coupling rest on a further run, with no atom moved and the spins started along c. All the others leave it out.", "The ground state's band edges weren't searched for again with spin–orbit coupling, so its gap with that may be too wide. The ground state's two gaps alone don't show whether spin–orbit coupling has inverted the bands.", "With spin–orbit coupling a gap in r²SCAN is usually too narrow, unless the bands are inverted, so it needn't be nearer the real one than the gap without.", "The magnetic orders were compared without spin–orbit coupling, which is strong on Os, and can change which is lowest."], "caution": "Some of these results are doubtful; see the notes after them.", "values": {"magnetic_order": "antiferromagnetic", "kind_of_order_is_decided_in_this_method": true, "net_moment_μB_per_formula_unit": 0.0, "site_moments_μB": {"Os": [0.34, -0.34], "O1": [0.04, -0.04], "O2": [0.16, -0.16], "O4": [0.07, -0.07]}, "with_spin_orbit": {"sizes_of_spin_moments_μB": {"Os": 0.32, "O": {"from": 0.03, "to": 0.15}}}, "without_it_on_the_same_k_points": {"sizes_of_spin_moments_μB": {"Os": 0.34, "O": {"from": 0.03, "to": 0.16}}}, "list_of_orders": [{"order": "parallel spins", "energy_meV_per_magnetic_atom": 0}, {"order": "spins opposed in none of the Os–Os pairs at 2.88 Å and 1/3 at 5.56 Å", "energy_meV_per_magnetic_atom": 1.2}, {"order": "the ground state's order (spins opposed in none of the Os–Os pairs at 2.88 Å and 2/3 at 5.56 Å)", "energy_meV_per_magnetic_atom": 2.4}, {"order": "spins opposed in none of the Os–Os pairs at 2.88 Å and all at 5.56 Å", "energy_meV_per_magnetic_atom": 7.3}, {"order": "spins opposed in all of the Os–Os pairs at 2.88 Å and 1/3 at 5.56 Å (0.2 μB on Os)", "energy_meV_per_magnetic_atom": 92}]}, "structure": {"cell": {"a": 6.092, "b": 10.511, "c": 14.423}, "sites": [["Na", "4a", 0, 0, 0], ["Tl", "4c", 0, 0.018, 0.25], ["Tl", "8f", 0, 0.3236, 0.6071], ["Os", "8f", 0, 0.3382, 0.1498], ["O", "4c", 0, 0.4704, 0.25], ["O", "8f", 0, 0.188, 0.0891], ["O", "8g", 0.1975, 0.2679, 0.25], ["O", "16h", 0.2287, 0.4078, 0.0934]], "relaxed_in": "r²SCAN", "starting_structure": "a guess, made by putting other elements into another crystal's structure, and relaxing or resizing it with learned potentials"}, "ground_state": {"method": "r²SCAN", "program": "dft", "energy_above_hull_meV_per_atom": 18}, "notes_on_the_results": {"notes": ["By their coarse meshes of k-points, the list's energies can be several meV off.", "The crystal's relaxation began in space group P6_3/mmc with 30 atoms in the primitive cell, and didn't keep that symmetry.", "Spins are parallel out to 5.50 Å, and opposed in all of the Os–Os pairs at 5.60 Å and in all at 6.07 Å. The spins form alternating (100) layers, 3.0 Å apart. In the usual hexagonal axes of the undistorted crystal, they are (110) layers.", "This is the lowest state found from 13 collinear starts. The list's distances and energies, per Os, are from rougher runs with fewer k-points, on the structure to which parallel spins first relaxed. With the two compared states relaxed and with the full k-points, this state lies 6.6 meV per Os below parallel spins. The list leaves out further states, from +93 up.", "Parallel spins gain 5.3 meV per Os on leaving the crystal's symmetry, under which the electrons share a degenerate level's orbitals equally. That comes from filling some of those orbitals rather than others, together with the distortion, and mostly from the filling if the atoms hardly move. The comparison of the orders allows for it.", "Without a U, the gap in r²SCAN of a compound with moments on an open d shell can be several times too narrow."]}}